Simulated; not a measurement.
{"what": "One Cl atom of 25 eV hits bare Ru(0001), along the normal, as an ion from a plasma would", "aimed_at": "point 1 of an evenly scattered sequence", "series": "Other records change one of the energy, the projectile, the angle, the aim and the surface.", "method": "Born–Oppenheimer dynamics on r²SCAN forces from plane-wave PAW DFT in VASP, at a cutoff of 400 eV, with the PAW files Ru_sv_GW and Cl_h, the Γ point, Gaussian smearing of 0.2 eV and no dipole correction. Our script moved the atoms by velocity Verlet, with a varying time step. The slab was relaxed in r²SCAN, to forces of 0.02 eV/Å, and starts at rest, with no thermal or zero-point motion. The Cl arrives as a neutral atom with 25 eV far from the surface, and stands for an ion that has been neutralised on its way in. It starts 1.0 Å beyond a bond's length, without spin, which the metal would soon quench, and at the speed that gives the total energy of the spin-polarised atom far away. The atoms at the slab's back are on weak springs, with friction and a mass of at least 16 daltons, so that they take up the shock as a deep solid would. Atoms over 5.3 Å to the side of the first contact have a weaker friction, which takes up what would have spread sideways, unless the projectile has touched them or they're off their sites. Spin-polarised states are tried as atoms come loose, but only for H and for those with two or more unpaired electrons when free, and not always for fast ones, which can be taken out from 1 Å beyond a bond's length. If a trial's state is lower, and the atom or group that gains the moment is loose, that gets the difference back as motion, having been pulled back by too high a state. Otherwise the difference is lost. Whatever comes clear of the slab is taken out of the cell, and its energy is corrected for the rest of its way by calculating it and the slab apart. The run ends 60 fs after the last atom had 1 eV or was on its way out, or at a limit of time or steps. It goes on for up to 510 fs after the hardest collision while a halogen, or a projectile heavier than He, is driven in and most of the energy is potential, since it may then rebound. If a bond has changed, an atom other than H is over 2 Å from its place, or the slab has gained or lost an atom, it's then relaxed with its back held, which is a sudden quench.", "surface": "The slab was cut from the bulk crystal, with 5 atomic layers. The lowest 2 are held at the bulk's places. For this impact it was repeated sideways, to 2.33 times the area. The cell is Ru₁₄₀, over 176 Å², and 8.4 Å thick. Here only 28 atoms count as its back, and the rest are free.", "known_errors": "This is one trajectory, and no yield or mean. The first collision changes smoothly with the aim and the energy, but what leaves and what damage stays can change wholly with a shift of a few tenths of an Å, as a real surface's vibrations would bring. The surface is undamaged, where one under a plasma is soon disordered. The electrons stay in their ground state, so an ion's neutralisation energy and any heating of the electrons are left out. Along the part of its path that lies no more than 1 Å outside the slab, Lindhard and Scharff's formula puts the projectile's loss to them at 0.5 eV (2% of its energy), which is only a rough guide for so slow an atom. The usual cells' sizes and frictions were tested with the learned potential NEP89 and a ZBL repulsion, on 780 impacts of Ar at 25 to 75 eV on 13 surfaces, against cells of about 800 to 1,500 atoms, which for the amorphous ones were wider but no deeper. The projectile's fate was the same in 97%, and the energy that it kept differed by a mean 0.4% of the impact's. Where either cell lost an atom off its top, both lost as many in about 70%. The counts of broken bonds differed by 28% of their mean. This sort of impact hasn't been checked against measurements.", "depths": "Depths count down from the host's top, which is the highest atom of its own elements in the slab at rest, outside any loose molecule, and are negative above that. Bonds are judged by distance.", "first_atoms_near_the_line_of_flight_in_r²SCAN": [{"atom": "Ru", "depth_Å": 0.0, "off_the_line_by_Å": 0.77, "bonded_to": "9 Ru", "its_shortest_bond_Å": 2.57, "Bader_charge_e": -0.06}, {"atom": "Ru", "depth_Å": 2.05, "off_the_line_by_Å": 1.3, "bonded_to": "12 Ru", "its_shortest_bond_Å": 2.57, "Bader_charge_e": 0.07}, {"atom": "Ru", "depth_Å": 2.05, "off_the_line_by_Å": 1.39, "bonded_to": "12 Ru", "its_shortest_bond_Å": 2.57, "Bader_charge_e": 0.07}, {"atom": "Ru", "depth_Å": 4.2, "off_the_line_by_Å": 0.77, "bonded_to": "12 Ru", "its_shortest_bond_Å": 2.65, "Bader_charge_e": -0.01}], "outcome_in_r²SCAN": "The Cl is reflected, and keeps 10.03 eV (40.1% of its energy). Nothing else leaves within 156 fs. No bond is left broken or new.", "the_trajectory_in_r²SCAN": {"fs": 156, "steps": 93, "the_projectile's_greatest_depth_Å": -0.96, "its_closest_approaches_Å": {"Ru": 1.47}, "what_came_clear": [{"what": "Cl", "through": "the top", "clear_after_fs": 78, "kinetic_energy_far_away_eV": 10.03, "degrees_from_the_normal": 55, "turned_by_degrees": 125, "cost_of_the_rest_of_its_way_when_taken_out_eV": 1.53}], "greatest_kinetic_energy_of_one_of_the_slab's_atoms_eV": {"Ru": {"in_the_trajectory": 10.34, "from_a_head-on_collision_of_two_free_atoms": 19.22}}, "where_the_energy_is_at_the_end_eV": {"the_motion_of_all_that_left": 10.03, "the_motion_of_all_that_stayed": 5.89, "potential_energy": 7.77, "taken_up_by_friction": 1.2, "lost_by_the_total's_error": 0.11}, "some_steps": {"columns": ["fs", "the projectile's depth, Å", "its kinetic energy, eV", "its nearest atom, Å", "the slab's kinetic energy, eV", "the potential energy, eV"], "rows": [[0.7, -3.31, 26.89, "Ru 3.40", 0.0, -1.9], [5.9, -2.68, 27.97, "Ru 2.79", 0.0, -2.98], [11.0, -2.05, 28.37, "Ru 2.18", 0.0, -3.41], [16.3, -1.42, 20.52, "Ru 1.63", 0.2, 4.21], [20.2, -1.1, 8.79, "Ru 1.47", 3.39, 12.86], [24.1, -0.98, 10.47, "Ru 1.67", 9.19, 5.13], [32.3, -1.02, 9.57, "Ru 1.78", 9.87, 5.45], [40.8, -1.37, 11.84, "Ru 2.03", 8.03, 5.0], [48.3, -1.82, 13.54, "Ru 2.42", 7.72, 3.61], [55.7, -2.28, 13.21, "Ru 2.77", 8.08, 3.57], [63.2, -2.72, 12.62, "Ru 2.95", 6.88, 5.36], [70.9, -3.15, 12.03, "Ru 3.21", 5.57, 7.25], [114.4, null, null, null, 3.61, 10.99], [156.4, null, null, null, 5.89, 7.77]]}}, "the_hardest_collision": {"about": "The step with the greatest force on the projectile, before anything had left. Its potential energy counts from the slab at rest and the projectile far away, and is a single point in each method on r²SCAN's structures. ", "fs": 20.2, "depth_Å": -1.1, "nearest_atom": "Ru", "distance_Å": 1.47, "r²SCAN_force_eV_per_Å": 66.8, "the_projectile's_kinetic_energy_eV": 8.79, "potential_energy_eV": {"r²SCAN": 12.87, "r²SCAN+rVV10": 12.64, "PBEsol": 12.06, "RPBE": 13.76}, "the_methods'_spread": "1.70 eV, which is 7% of the impact's energy"}, "starting_structure": {"about": "36 atoms at and beneath the first contact, relaxed in r²SCAN. All places are in Cartesian Å, with x and y from the aim, and z from the host's top. The line of flight crosses x = y = 0 at z = 2.00.", "cell": [[9.343, -10.788, 0.0], [14.014, 2.697, 0.0], [0.0, 0.0, 22.4]], "atoms": ["Ru -0.77 -0.04 0.00", "Ru 1.57 1.30 0.00", "Ru 1.57 -1.39 0.00", "Ru -0.77 2.65 0.00", "Ru -0.77 -2.74 0.00", "Ru -3.10 1.30 0.00", "Ru -3.10 -1.39 0.00", "Ru 3.90 -0.04 0.00", "Ru 1.57 4.00 0.00", "Ru 1.57 -4.09 0.00", "Ru 3.90 2.65 0.00", "Ru 3.90 -2.74 0.00", "Ru -3.10 4.00 0.00", "Ru -3.10 -4.09 0.00", "Ru -0.77 5.35 0.00", "Ru 0.01 1.30 -2.05", "Ru 0.01 -1.39 -2.05", "Ru -2.33 -0.04 -2.05", "Ru 2.35 -0.04 -2.05", "Ru -2.33 2.65 -2.05", "Ru 2.35 2.65 -2.05", "Ru -2.33 -2.74 -2.05", "Ru 2.35 -2.74 -2.05", "Ru 0.01 4.00 -2.05", "Ru 0.01 -4.09 -2.05", "Ru -4.66 1.30 -2.05", "Ru 4.68 1.30 -2.05", "Ru -4.66 -1.39 -2.05", "Ru 4.68 -1.39 -2.05", "Ru -0.77 -0.04 -4.20", "Ru 1.57 1.30 -4.20", "Ru 1.57 -1.39 -4.20", "Ru -0.77 2.65 -4.20", "Ru -0.77 -2.74 -4.20", "Ru -3.10 1.30 -4.20", "Ru -3.10 -1.39 -4.20"]}, "run_times": ["a relaxation in VASP, with no result: 5,925 s on 32 vCPUs (AMD EPYC).", "r²SCAN relaxation in VASP (140 atoms): 9,055 s on 32 vCPUs (Intel Xeon).", "single points of a free atom or molecule in VASP, in several spin states (r²SCAN) (1 atoms): 28 s on 16 vCPUs (AMD EPYC).", "a leg of a r²SCAN trajectory in VASP, 4 runs (141 atoms): 7,915 to 13,775 s each on 32 vCPUs (AMD EPYC, Intel Xeon).", "single points in VASP (r²SCAN, r²SCAN+rVV10, PBEsol, RPBE), 2 runs (140 to 141 atoms): 1,583 to 3,000 s each on 32 vCPUs (AMD EPYC).", "single points of a free atom or molecule in VASP, in several spin states (r²SCAN, r²SCAN+rVV10, PBEsol, RPBE) (1 atoms): 68 s on 16 vCPUs (AMD EPYC).", "r²SCAN single point in VASP, with Bader's charges by critic2 (140 atoms): 2,023 s on 32 vCPUs (AMD EPYC)."]}